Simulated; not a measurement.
{"material": "Pnma Sb₂Se₃(100) on Pca2₁ CoAsS(010)", "family": "junctions of semiconductors and insulators", "design": {"substrate": "CoAsS", "film": "Sb2Se3", "fit": 1}, "method": "One abrupt interface between two stoichiometric slabs in vacuum, at 0 K, with the film strained to the substrate. Indices are on the axes of each space group's standard setting. Each crystal was relaxed beforehand in r²SCAN+rVV10 in VASP. The learned potential PET-MAD ranked its faces and endings, and with D3 chose the arrangement, and but for magnetic metals and some other magnets set the film's thinning and inner displacements and each slab's far face, which DFT holds as they are. r²SCAN+rVV10 in our DFT code (PAW, 480 eV, dipole correction) relaxed up to 6 Å on each side of the interface, and the same atoms of each slab alone, for up to three pairs of endings. The values are those of the pair with the highest work of separation less the cost of its two cuts, which is the potential's less what the bare slabs gain in DFT. Band edges are those of the unstrained bulk crystals in HSE06, plus any spin–orbit shift from r²SCAN in VASP, lined up by the atoms' potentials in each slab's middle, and followed to the interface along any field there.", "check_against_measurements": {"summary": "The valence offsets were compared with published measurements on 103 pairs, whatever face was measured, and the conduction offsets on 40, many of them derived from measured gaps. They were 0.91 and 0.93 eV off (root mean square). Half of the valence offsets were within 0.38 eV, but 19 missed by over 1 eV, and the worst by 3.9 eV. Sorted afterwards, those with a face that is said to be made neutral by a partly filled plane, or with a warning of a field, did no better than predicting no change, and those with a gap of over 6 eV were about 1.2 eV off. The work and the dipole are unchecked. About a fifth of the library was added after this comparison: most of its magnets, ordered alloys and semimetals, every crystal of over 24 atoms, and those with Pr, Nd or a noble gas.", "properties": {"valence offset": {"bar": "missed, with a mean error in a change of 0.92 eV, against a bar of 0.35 and 1.76 for predicting no change", "least_change_taken_as_resolved": "0.95 eV"}, "conduction offset": {"bar": "missed, with a mean error in a change of 0.70 eV, against a bar of 0.35 and 1.42 for predicting no change", "least_change_taken_as_resolved": "0.95 eV"}}}, "warnings": ["Nothing tests how far the two crystals would react in time, or whether this interface could be grown. Other faces, endings or oxygen contents can give very different values."], "substrate": {"formula": "CoAsS", "space_group": "Pca2_1", "lattice_lengths_A": [5.544, 5.55, 5.539], "face": "(010)", "cells_in_the_ending": 1, "outer_planes_before_relaxing": "S₂, Co₂ at 0.6 Å, As₂ at 1.3 Å, As₂ at 2.8 Å", "on_the_relaxed_bare_face": "each element's outermost atom lies at a depth of 0.0 Å for S, 0.7 Å for Co and 1.2 Å for As", "hse06_gap_eV": 1.78, "r2scan_rvv10_gap_without_spin_orbit_coupling_eV": 1.12, "spin_orbit_coupling_included": true, "bare_ionisation_energy_eV": 6.12, "bare_electron_affinity_eV": 4.33}, "film": {"formula": "Sb2Se3", "space_group": "Pnma", "lattice_lengths_A": [11.993, 3.991, 11.636], "face": "(100)", "cells_in_the_ending": 1, "outer_planes_before_relaxing": "Se, SbSe at 0.9 Å, SbSe at 2.0 Å, SbSe at 3.0 Å", "on_the_relaxed_bare_face": "each element's outermost atom lies at a depth of 0.0 Å for Se and 0.9 Å for Sb", "note": "The lattice lengths are the unstrained crystal's, and the bare levels the strained film's.", "hse06_gap_eV": 1.34, "r2scan_rvv10_gap_without_spin_orbit_coupling_eV": 1.12, "spin_orbit_coupling_included": true, "bare_ionisation_energy_eV": 5.46, "bare_electron_affinity_eV": 4.12}, "fit": "2 cells of Sb₂Se₃(100) on 3 of CoAsS(010), with [010] along [101], in 92.1 Å² and 224 atoms; the film is strained by +1.0% and −1.8% in the plane and +0.7% along its normal", "values": {"valence_offset_eV": 0.15, "conduction_offset_eV": -0.29, "work_of_separation_J_per_m2": 0.44, "shortest_distance_across_A": 2.49, "interface_dipole_eV": -0.51, "alignment": "straddling (type I), with the lower conduction edge in Sb₂Se₃ and the higher valence edge in Sb₂Se₃"}, "standard_errors": {}, "definitions": {"valence_offset_eV": "The film's valence edge less the substrate's.", "conduction_offset_eV": "The film's conduction edge less the substrate's.", "work_of_separation_J_per_m2": "The energy to part the interface into two relaxed slabs, with the film still strained.", "shortest_distance_across_A": "The shortest distance between an atom of the substrate and one of the film.", "interface_dipole_eV": "How far joining raises the film's levels against the substrate's, from where a common vacuum level puts them."}, "search": ["the learned potential PET-MAD, with D3's dispersion, relaxed 32 placings, and has a work of separation of 0.51 J/m² for this one", "CoAsS ends, before relaxing and in one cell of its face, in S₂, Co₂ at 0.6 Å, As₂ at 1.3 Å, As₂ at 2.8 Å", "Sb₂Se₃ ends, before relaxing and in one cell of its face, in Se, SbSe at 0.9 Å, SbSe at 2.0 Å, SbSe at 3.0 Å"], "other_endings": [], "bonding": "shortest distance across 2.49 Å (Se–Co, the film's atom first); contacts within 1.17 times their covalent radii and 0.7 Å of both atoms' shortest: Se–Co 2.2 per nm² at 2.49–2.53 Å", "structure": {"cell_A": [[5.539, 5.544, 0.0], [-11.077, 5.544, 0.0], [0.0, 0.0, 60.48]], "symbols": "S S Co Co As As As As Co Co S S S S Co Co As As As As Co Co S S S S Co Co As As As As Co Co S S S S Co Co As As As As Co Co S S S S Co Co As As As As Co Co S S S S Co Co As As As As Co Co S S S S Co Co As As As As Co Co S S S S Co Co As As As As Co Co S S S S Co Co As As As As Co Co S S S S Co Co As As As As Co Co S S S S Co Co As As As As Co Co S S S S Co Co As As As As Co Co S S Se Sb Se Se Sb Sb Se Se Sb Se Se Sb Se Se Sb Sb Se Se Sb Se Se Sb Se Se Sb Sb Se Se Sb Se Se Sb Se Se Sb Sb Se Se Sb Se Se Sb Se Se Sb Sb Se Se Sb Se Se Sb Se Se Sb Sb Se Se Sb Se Se Sb Se Se Sb Sb Se Se Sb Se Se Sb Se Se Sb Sb Se Se Sb Se", "substrate_atoms": 144, "positions_from_the_learned_potential_A": [[-7.56, 4.84, 7.29], [-4.8, 9.02, 7.29], [-5.57, 10.98, 7.97], [-2.8, 8.42, 7.97], [-3.44, 6.22, 8.48], [-0.67, 7.64, 8.48], [-6.21, 4.87, 10.04], [-3.44, 8.99, 10.04], [-2.77, 5.59, 10.74], [-5.54, 8.27, 10.74], [-4.86, 6.21, 11.33], [-2.09, 7.65, 11.33], [-7.64, 4.89, 12.78], [-4.87, 8.97, 12.78], [-5.54, 11.06, 13.39], [-2.77, 8.34, 13.39], [-3.42, 6.21, 14.11], [-0.65, 7.65, 14.11], [-6.19, 4.88, 15.55], [-3.42, 8.98, 15.55], [-2.77, 5.57, 16.27], [-5.54, 8.29, 16.27], [-4.87, 6.2, 16.88], [-2.1, 7.66, 16.88], [-7.64, 4.89, 18.33], [-4.87, 8.97, 18.33], [-5.54, 11.06, 18.94], [-2.77, 8.34, 18.94], [-3.42, 6.21, 19.66], [-0.65, 7.65, 19.66], [-6.19, 4.88, 21.1], [-3.42, 8.98, 21.1], [-2.77, 5.57, 21.82], [-5.54, 8.29, 21.82], [-4.87, 6.2, 22.43], [-2.1, 7.66, 22.43], [-7.63, 4.88, 23.87], [-4.87, 8.98, 23.88], [-5.56, 11.05, 24.48], [-2.78, 8.36, 24.47], [-3.44, 6.22, 25.17], [-0.67, 7.64, 25.16], [-6.2, 4.88, 26.73], [-3.43, 8.97, 26.72], [-2.8, 5.65, 27.26], [-5.57, 8.21, 27.24], [-4.8, 6.25, 27.95], [-2.04, 7.63, 27.94], [3.51, 4.84, 7.29], [0.74, 3.47, 7.29], [-0.03, 5.44, 7.97], [2.74, 2.87, 7.97], [-8.97, 6.22, 8.48], [-6.21, 7.64, 8.48], [-6.21, 10.41, 10.04], [2.1, 3.44, 10.04], [-8.31, 5.59, 10.74], [-0.01, 2.73, 10.74], [-10.4, 6.21, 11.33], [-7.63, 7.65, 11.33], [3.44, 4.89, 12.78], [0.67, 3.43, 12.78], [0.0, 5.52, 13.39], [2.77, 2.8, 13.39], [-8.96, 6.21, 14.11], [-6.19, 7.65, 14.11], [-6.19, 10.42, 15.55], [2.12, 3.44, 15.55], [-8.3, 5.57, 16.27], [0.0, 2.74, 16.27], [-10.41, 6.2, 16.88], [-7.64, 7.66, 16.88], [3.44, 4.89, 18.33], [0.67, 3.43, 18.33], [0.0, 5.52, 18.94], [2.77, 2.8, 18.94], [-8.96, 6.21, 19.66], [-6.19, 7.65, 19.66], [-6.19, 10.42, 21.1], [2.12, 3.44, 21.1], [-8.3, 5.57, 21.82], [0.0, 2.74, 21.82], [-10.41, 6.2, 22.43], [-7.64, 7.66, 22.43], [3.43, 4.89, 23.89], [0.67, 3.43, 23.89], [-0.0, 5.5, 24.49], [2.76, 2.82, 24.48], [-8.98, 6.21, 25.15], [-6.21, 7.63, 25.16], [-6.22, 10.37, 26.68], [2.11, 3.44, 26.74], [-8.34, 5.63, 27.23], [-0.01, 2.69, 27.38], [-10.33, 6.18, 27.83], [-7.56, 7.58, 27.9], [-2.03, 4.84, 7.29], [-4.8, 3.47, 7.29], [-5.57, 5.44, 7.97], [-2.8, 2.87, 7.97], [2.1, 6.22, 8.48], [-0.67, 2.1, 8.48], [-0.67, 4.87, 10.04], [-3.44, 3.44, 10.04], [2.76, 5.59, 10.74], [-0.01, 8.27, 10.74], [0.68, 6.21, 11.33], [-2.09, 2.11, 11.33], [-2.1, 4.89, 12.78], [-4.87, 3.43, 12.78], [-5.54, 5.52, 13.39], [-2.77, 2.8, 13.39], [2.12, 6.21, 14.11], [-0.65, 2.11, 14.11], [-0.65, 4.88, 15.55], [-3.42, 3.44, 15.55], [2.77, 5.57, 16.27], [0.0, 8.29, 16.27], [0.67, 6.2, 16.88], [-2.1, 2.12, 16.88], [-2.1, 4.89, 18.33], [-4.87, 3.43, 18.33], [-5.54, 5.52, 18.94], [-2.77, 2.8, 18.94], [2.12, 6.21, 19.66], [-0.65, 2.11, 19.66], [-0.65, 4.88, 21.1], [-3.42, 3.44, 21.1], [2.77, 5.57, 21.82], [0.0, 8.29, 21.82], [0.67, 6.2, 22.43], [-2.1, 2.12, 22.43], [-2.09, 4.88, 23.88], [-4.86, 3.44, 23.88], [-5.54, 5.5, 24.47], [-2.77, 2.82, 24.48], [2.11, 6.22, 25.21], [-0.66, 2.11, 25.21], [-0.67, 4.89, 26.75], [-3.45, 3.48, 26.69], [2.75, 5.63, 27.35], [-0.04, 8.24, 27.23], [0.71, 6.3, 27.89], [-2.08, 2.13, 27.89], [-2.61, 8.37, 53.19], [-2.78, 5.75, 52.32], [-6.18, 9.17, 52.39], [-2.68, 2.89, 51.18], [-3.91, 9.66, 51.14], [3.04, 5.47, 50.18], [-3.46, 6.44, 49.94], [-0.05, 0.25, 49.09], [-3.5, 3.69, 48.86], [1.97, 6.55, 48.02], [-3.57, 9.31, 47.08], [-6.23, 9.21, 46.27], [-2.84, 5.82, 46.09], [-0.7, 0.9, 45.17], [-2.44, 8.19, 44.92], [1.82, 6.72, 44.13], [-5.47, 8.47, 43.89], [-3.33, 3.55, 42.97], [0.06, 0.15, 42.8], [2.95, 5.6, 41.98], [-2.6, 8.37, 41.02], [-2.71, 5.69, 40.22], [-6.1, 9.09, 40.04], [-2.69, 2.92, 39.12], [-3.74, 9.5, 38.87], [3.09, 5.43, 38.09], [-3.46, 6.44, 37.85], [-0.07, 0.28, 36.93], [-3.46, 3.68, 36.76], [1.97, 6.55, 35.94], [-3.6, 9.36, 35.03], [-6.35, 9.34, 34.1], [-2.91, 5.87, 34.05], [-0.7, 0.92, 33.05], [-2.62, 8.38, 32.83], [1.34, 7.17, 32.3], [-5.38, 8.41, 31.81], [-3.49, 3.68, 30.8], [0.06, 0.3, 30.58], [3.05, 5.42, 29.78], [-5.38, 5.59, 53.19], [-5.55, 2.98, 52.32], [-8.95, 6.4, 52.39], [0.09, 5.66, 51.18], [-6.68, 6.89, 51.14], [0.27, 2.7, 50.18], [-6.23, 3.67, 49.94], [2.72, 3.02, 49.09], [-0.73, 6.46, 48.86], [-0.8, 3.77, 48.02], [-6.34, 6.54, 47.08], [-9.0, 6.44, 46.27], [-5.61, 3.05, 46.09], [2.07, 3.67, 45.17], [-5.2, 5.42, 44.92], [-0.95, 3.95, 44.13], [-8.24, 5.69, 43.89], [-0.56, 6.32, 42.97], [2.83, 2.92, 42.8], [0.18, 2.82, 41.98], [-5.37, 5.6, 41.02], [-5.48, 2.92, 40.22], [-8.86, 6.32, 40.04], [0.07, 5.69, 39.12], [-6.51, 6.73, 38.87], [0.32, 2.66, 38.09], [-6.23, 3.67, 37.85], [2.7, 3.05, 36.93], [-0.69, 6.45, 36.76], [-0.8, 3.77, 35.94], [-6.38, 6.6, 35.01], [-9.11, 6.54, 34.13], [-5.64, 3.11, 34.02], [2.08, 3.67, 33.07], [-5.41, 5.63, 32.8], [-1.44, 4.38, 32.33], [-8.15, 5.58, 31.84], [-0.75, 6.45, 30.88], [2.83, 2.91, 30.64], [0.24, 2.96, 29.85]], "relaxed_positions_A": [[-7.56, 4.84, 7.29], [-4.8, 9.02, 7.29], [-5.57, 10.98, 7.97], [-2.8, 8.42, 7.97], [-3.44, 6.22, 8.48], [-0.67, 7.64, 8.48], [-6.21, 4.87, 10.04], [-3.44, 8.99, 10.04], [-2.77, 5.59, 10.74], [-5.54, 8.27, 10.74], [-4.86, 6.21, 11.33], [-2.09, 7.65, 11.33], [-7.64, 4.89, 12.78], [-4.87, 8.97, 12.78], [-5.54, 11.06, 13.39], [-2.77, 8.34, 13.39], [-3.42, 6.21, 14.11], [-0.65, 7.65, 14.11], [-6.19, 4.88, 15.55], [-3.42, 8.98, 15.55], [-2.77, 5.57, 16.27], [-5.54, 8.29, 16.27], [-4.87, 6.2, 16.88], [-2.1, 7.66, 16.88], [-7.64, 4.89, 18.33], [-4.87, 8.97, 18.33], [-5.54, 11.06, 18.94], [-2.77, 8.34, 18.94], [-3.42, 6.21, 19.66], [-0.65, 7.65, 19.66], [-6.19, 4.88, 21.1], [-3.42, 8.98, 21.1], [-2.77, 5.57, 21.82], [-5.54, 8.29, 21.82], [-4.87, 6.2, 22.43], [-2.1, 7.66, 22.43], [-7.64, 4.88, 23.88], [-4.87, 8.98, 23.87], [-5.55, 11.05, 24.49], [-2.77, 8.35, 24.49], [-3.43, 6.21, 25.18], [-0.66, 7.65, 25.17], [-6.17, 4.89, 26.73], [-3.4, 8.97, 26.71], [-2.78, 5.65, 27.26], [-5.54, 8.22, 27.25], [-4.76, 6.25, 27.96], [-1.99, 7.64, 27.94], [3.51, 4.84, 7.29], [0.74, 3.47, 7.29], [-0.03, 5.44, 7.97], [2.74, 2.87, 7.97], [-8.97, 6.22, 8.48], [-6.21, 7.64, 8.48], [-6.21, 10.41, 10.04], [2.1, 3.44, 10.04], [-8.31, 5.59, 10.74], [-0.01, 2.73, 10.74], [-10.4, 6.21, 11.33], [-7.63, 7.65, 11.33], [3.44, 4.89, 12.78], [0.67, 3.43, 12.78], [0.0, 5.52, 13.39], [2.77, 2.8, 13.39], [-8.96, 6.21, 14.11], [-6.19, 7.65, 14.11], [-6.19, 10.42, 15.55], [2.12, 3.44, 15.55], [-8.3, 5.57, 16.27], [0.0, 2.74, 16.27], [-10.41, 6.2, 16.88], [-7.64, 7.66, 16.88], [3.44, 4.89, 18.33], [0.67, 3.43, 18.33], [0.0, 5.52, 18.94], [2.77, 2.8, 18.94], [-8.96, 6.21, 19.66], [-6.19, 7.65, 19.66], [-6.19, 10.42, 21.1], [2.12, 3.44, 21.1], [-8.3, 5.57, 21.82], [0.0, 2.74, 21.82], [-10.41, 6.2, 22.43], [-7.64, 7.66, 22.43], [3.43, 4.89, 23.88], [0.67, 3.43, 23.89], [0.01, 5.51, 24.51], [2.76, 2.82, 24.51], [-8.98, 6.21, 25.16], [-6.21, 7.64, 25.17], [-6.2, 10.39, 26.67], [2.12, 3.45, 26.76], [-8.31, 5.62, 27.23], [0.0, 2.7, 27.38], [-10.31, 6.19, 27.83], [-7.52, 7.58, 27.9], [-2.03, 4.84, 7.29], [-4.8, 3.47, 7.29], [-5.57, 5.44, 7.97], [-2.8, 2.87, 7.97], [2.1, 6.22, 8.48], [-0.67, 2.1, 8.48], [-0.67, 4.87, 10.04], [-3.44, 3.44, 10.04], [2.76, 5.59, 10.74], [-0.01, 8.27, 10.74], [0.68, 6.21, 11.33], [-2.09, 2.11, 11.33], [-2.1, 4.89, 12.78], [-4.87, 3.43, 12.78], [-5.54, 5.52, 13.39], [-2.77, 2.8, 13.39], [2.12, 6.21, 14.11], [-0.65, 2.11, 14.11], [-0.65, 4.88, 15.55], [-3.42, 3.44, 15.55], [2.77, 5.57, 16.27], [0.0, 8.29, 16.27], [0.67, 6.2, 16.88], [-2.1, 2.12, 16.88], [-2.1, 4.89, 18.33], [-4.87, 3.43, 18.33], [-5.54, 5.52, 18.94], [-2.77, 2.8, 18.94], [2.12, 6.21, 19.66], [-0.65, 2.11, 19.66], [-0.65, 4.88, 21.1], [-3.42, 3.44, 21.1], [2.77, 5.57, 21.82], [0.0, 8.29, 21.82], [0.67, 6.2, 22.43], [-2.1, 2.12, 22.43], [-2.09, 4.88, 23.88], [-4.87, 3.43, 23.87], [-5.54, 5.51, 24.5], [-2.77, 2.81, 24.49], [2.12, 6.21, 25.21], [-0.66, 2.12, 25.22], [-0.63, 4.9, 26.76], [-3.41, 3.47, 26.68], [2.78, 5.62, 27.34], [-0.01, 8.25, 27.23], [0.75, 6.32, 27.91], [-2.06, 2.13, 27.92], [-2.57, 8.34, 53.26], [-2.74, 5.73, 52.38], [-6.15, 9.15, 52.46], [-2.64, 2.87, 51.25], [-3.87, 9.64, 51.21], [3.08, 5.45, 50.24], [-3.42, 6.42, 50.0], [-0.01, 0.23, 49.15], [-3.46, 3.67, 48.92], [2.01, 6.52, 48.08], [-3.53, 9.29, 47.14], [-6.19, 9.19, 46.33], [-2.8, 5.8, 46.15], [-0.66, 0.88, 45.23], [-2.4, 8.17, 44.99], [1.86, 6.7, 44.19], [-5.43, 8.45, 43.96], [-3.29, 3.53, 43.03], [0.1, 0.13, 42.86], [2.99, 5.58, 42.04], [-2.56, 8.35, 41.08], [-2.67, 5.67, 40.29], [-6.06, 9.07, 40.11], [-2.65, 2.9, 39.18], [-3.7, 9.48, 38.93], [3.13, 5.41, 38.15], [-3.42, 6.42, 37.91], [-0.03, 0.26, 37.0], [-3.42, 3.66, 36.82], [2.01, 6.52, 36.0], [-3.57, 9.33, 35.12], [-6.34, 9.34, 34.18], [-2.89, 5.84, 34.13], [-0.68, 0.9, 33.1], [-2.61, 8.36, 32.92], [1.34, 7.17, 32.34], [-5.38, 8.4, 31.9], [-3.51, 3.69, 30.84], [0.05, 0.33, 30.62], [3.07, 5.42, 29.8], [-5.34, 5.57, 53.26], [-5.51, 2.96, 52.38], [-8.91, 6.38, 52.46], [0.13, 5.64, 51.25], [-6.64, 6.87, 51.21], [0.31, 2.68, 50.24], [-6.19, 3.65, 50.0], [2.76, 3.0, 49.15], [-0.69, 6.44, 48.92], [-0.76, 3.75, 48.08], [-6.3, 6.52, 47.14], [-8.96, 6.42, 46.33], [-5.57, 3.03, 46.15], [2.11, 3.65, 45.23], [-5.17, 5.4, 44.99], [-0.91, 3.92, 44.19], [-8.2, 5.67, 43.96], [-0.52, 6.3, 43.03], [2.87, 2.9, 42.86], [0.22, 2.8, 42.04], [-5.33, 5.58, 41.08], [-5.44, 2.9, 40.29], [-8.83, 6.3, 40.11], [0.11, 5.67, 39.18], [-6.47, 6.71, 38.93], [0.36, 2.63, 38.15], [-6.19, 3.65, 37.91], [2.74, 3.03, 37.0], [-0.65, 6.43, 36.82], [-0.76, 3.75, 36.0], [-6.35, 6.59, 35.09], [-9.08, 6.51, 34.23], [-5.63, 3.08, 34.09], [2.1, 3.65, 33.14], [-5.4, 5.63, 32.87], [-1.46, 4.37, 32.37], [-8.12, 5.56, 31.95], [-0.76, 6.43, 30.92], [2.81, 2.93, 30.7], [0.22, 3.0, 29.89]], "largest_force_eV_per_A": 0.019}, "run_times": ["structure search with the learned potential PET-MAD and D3 (224 atoms): 412 s on 16 vCPUs (AMD EPYC).", "r²SCAN+rVV10 potentials and edges of a bulk crystal in our DFT code, 2 runs (12 to 20 atoms): 11 to 27 s each on 16 vCPUs (AMD EPYC, Intel Xeon).", "HSE06 band edges of a bulk crystal in our DFT code, 2 runs (12 to 20 atoms): 16 to 43 s each on 16 vCPUs (AMD EPYC).", "r²SCAN+rVV10 relaxation of a slab in our DFT code, 3 runs (80 to 224 atoms): 71 to 1,695 s each on 16 vCPUs (AMD EPYC, Intel Xeon).", "r²SCAN+rVV10 single point of a slab in our DFT code, 3 runs (80 to 224 atoms): 159 to 913 s each on 16 vCPUs (Intel Xeon)."]}